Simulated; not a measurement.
{"property": "wetting of a surface by a metal: the energies of its first pseudomorphic layers", "metal": "W", "substrate": "V(100)", "series": ["Whole layers on V(100), by the metal", "Whole layers of W, by the substrate"], "slab": "The slab was cut from the bulk crystal, and its lowest 2 atoms are held. Its cell has 10 atoms.", "method": "Plane-wave PAW DFT in our DFT code, with a dipole correction, a 16×16 k-mesh shifted off Γ and 0.15 eV of Gaussian smearing, from which the energies are extrapolated to none. r²SCAN+rVV10 (cutoff 450 eV) chose the structures. PBEsol (420 eV), rev-vdW-DF2 (420 eV) and RPBE (420 eV) relaxed those again wherever they give a value, with no wider search. Each of these has its own lattice constant. r²SCAN+rVV10 in VASP (600 eV) gives single points on r²SCAN+rVV10's structures, for which two starts of the spins were tried. In our DFT code each final energy had a search for lower electronic states with collinear spins, which doesn't try every magnetic order. There is no spin–orbit, zero-point or thermal term, and no vibrations were calculated. The free atom is in each method's lowest state, which needn't be the real atom's.", "search": "Each layer has one atom in the face's smallest cell. It was relaxed from each deep hollow of the best stack so far. Each method then relaxed the best again from a shifted start with no symmetry, while the other places may be saddles. The buried layer began as the first, with its atom and the substrate's top one swapped. The face's smallest cell allows nothing with a longer period, such as a slightly denser or looser layer, a dislocation, a ripple, or an alloy or antiferromagnetic order within a layer, any of which could lie lower. The clean face is unreconstructed too, which favours wetting where the real one reconstructs.", "definitions": "A layer's energy is the best stack's with it less the best without it, for each atom, over the unstrained bulk metal. If the first is negative, a whole layer is lower than large islands on this bare surface, so the metal wets it in equilibrium. If it's positive, this pseudomorphic layer alone doesn't wet.", "known_errors": "This method missed our own mark against measurements. In r²SCAN+rVV10 the first layer's sign gave the observed growth in 29 of 35 pairs, and wrongly said 'wets' in 1 and 'does not wet' in 5, while guessing that metals alone are wetted gets 29. Most of the latter misses are cobalt's. Real growth needn't be in equilibrium, and no nitride or carbide was among those pairs. On twelve of their own faces, metals' layers, which should be zero, were within 0.04 eV of it (about 1% of their cohesive energies). The smallest cell can hold a layer that isn't stable. Growing a stack layer by layer can miss a lower one. ", "doubts": ["Some of these results are doubtful; see the notes after them."], "layers'_energies_over_the_bulk_metal_eV": {"layer 1": {"r²SCAN+rVV10": 0.76, "PBEsol": 0.64, "rev-vdW-DF2": 0.59, "RPBE": 0.65}, "layer 2": {"r²SCAN+rVV10": 0.35, "PBEsol": 0.31, "rev-vdW-DF2": 0.31, "RPBE": 0.26}, "layer 3": {"r²SCAN+rVV10": 0.28, "PBEsol": 0.27, "rev-vdW-DF2": 0.26, "RPBE": 0.23}}, "agreement_on_the_sign": {"layer 1": "all 4 methods agree", "layer 2": "all 4 methods agree", "layer 3": "all 4 methods agree"}, "first_layer's_change_of_the_surface_energy_J_per_m2": {"r²SCAN+rVV10": 1.37, "PBEsol": 1.17, "rev-vdW-DF2": 1.07, "RPBE": 1.14}, "first_layer's_binding_against_free_atoms_eV": {"r²SCAN+rVV10": 7.59, "PBEsol": 8.51, "rev-vdW-DF2": 8.14, "RPBE": 7.01, "r²SCAN+rVV10 in VASP": 7.62}, "first_layer_buried_under_the_substrate's_top_layer_over_lying_on_it_eV": {"r²SCAN+rVV10": -0.67, "PBEsol": -0.47, "rev-vdW-DF2": -0.43, "RPBE": -0.53, "r²SCAN+rVV10 in VASP": -0.68}, "free_atom's_unpaired_electrons": {"r²SCAN+rVV10": 6.0, "PBEsol": 6.0, "rev-vdW-DF2": 6.0, "RPBE": 6.0, "r²SCAN+rVV10 in VASP": 6.0}, "bulk_metal_cohesive_energy_eV": {"r²SCAN+rVV10": 8.35, "PBEsol": 9.14, "rev-vdW-DF2": 8.73, "RPBE": 7.65}, "in_r²SCAN+rVV10": {"surface_cell_ang": [[2.975, 0.0], [0.0, 2.975]], "bulk_metal": "bcc, with a = 3.162 Å", "principal_strains_of_the_layers_percent": {"against its own bcc (100)": [-5.9, -5.9]}, "clean_slab": {"work_function_eV": 3.85}, "with 1 layer": {"neighbours_beneath_from_the_first_layer_up": ["2 V at 2.47 Å and 2 V at 2.60 Å"], "bader_charges_from_the_first_layer_up_e": [-0.58], "Hirshfeld_moments_from_the_first_layer_up_muB": [0.27], "top_layer's_d_band_centre_within_-10_to_8_eV_of_the_Fermi_level_eV": 0.15, "work_function_eV": 4.38, "atoms_ang": ["V 0.000 0.000 2.000", "V 1.488 1.488 3.488", "V -0.005 0.000 4.963", "V 1.471 1.488 6.482", "V -0.034 0.000 7.943", "V 1.437 1.488 9.439", "V -0.056 0.000 10.945", "V 1.446 1.488 12.392", "V -0.002 0.000 13.915", "V 1.542 1.488 15.412", "W 3.141 2.975 16.829"]}, "with 2 layers": {"neighbours_beneath_from_the_first_layer_up": ["2 V at 2.62 Å and 2 V at 2.63 Å, and straight above V at a depth of 3.11 Å", "4 W at 2.63 Å, and straight above V at a depth of 3.14 Å"], "bader_charges_from_the_first_layer_up_e": [-0.36, -0.13], "Hirshfeld_moments_from_the_first_layer_up_muB": [0.0, -0.36], "top_layer's_d_band_centre_within_-10_to_8_eV_of_the_Fermi_level_eV": 0.17, "work_function_eV": 4.29, "atoms_ang": ["V 0.000 0.000 2.000", "V 1.488 1.488 3.488", "V 0.002 0.000 4.962", "V 1.496 1.488 6.480", "V 0.015 0.000 7.953", "V 1.508 1.488 9.430", "V 0.021 0.000 10.930", "V 1.506 1.488 12.419", "V 0.014 0.000 13.881", "V 1.498 1.488 15.419", "W 2.984 2.975 16.987", "W 4.469 4.463 18.562"]}, "with 3 layers": {"neighbours_beneath_from_the_first_layer_up": ["4 V at 2.62 Å and 1 V at 3.05 Å, and straight above V at a depth of 3.05 Å", "4 W at 2.69 Å, and straight above V at a depth of 3.25 Å", "4 W at 2.64 Å, and straight above W at a depth of 3.28 Å"], "bader_charges_from_the_first_layer_up_e": [-0.43, 0.04, -0.1], "Hirshfeld_moments_from_the_first_layer_up_muB": [0.02, 0.0, 0.41], "top_layer's_d_band_centre_within_-10_to_8_eV_of_the_Fermi_level_eV": 0.13, "work_function_eV": 4.4, "atoms_ang": ["V 0.000 0.000 2.000", "V 1.488 1.488 3.488", "V 0.003 0.000 4.963", "V 1.495 1.488 6.476", "V 0.011 0.000 7.948", "V 1.502 1.488 9.438", "V 0.016 0.000 10.922", "V 1.503 1.488 12.400", "V 0.015 0.000 13.912", "V 1.503 1.488 15.391", "W 2.991 2.975 16.959", "W 4.478 4.463 18.642", "W 5.966 5.950 20.240"]}, "with the buried layer": {"top_atoms_ang": ["V 1.484 1.488 12.402", "V -0.002 0.000 13.920", "W 1.486 1.488 15.498", "V 2.974 2.975 16.990"]}}, "notes_on_the_results": {"doubts": ["The clean slab is magnetic in r²SCAN+rVV10 and RPBE, which may be an artefact, and the energies there include whatever of that magnetism the metal quenches."]}, "run_times": ["r²SCAN+rVV10 relaxation of a bulk metal in our DFT code, 2 runs (1 atoms): 9 to 10 s each on 8 vCPUs (AMD EPYC).", "r²SCAN+rVV10 relaxation of a clean slab in our DFT code (10 atoms): 377 s on 16 vCPUs (AMD EPYC).", "r²SCAN+rVV10 relaxation of whole layers, with the search for lower states, in our DFT code, 4 runs (11 to 13 atoms): 373 to 513 s each on 8 vCPUs (AMD EPYC).", "r²SCAN+rVV10 relaxation of whole layers from a shifted start, with no symmetry, in our DFT code, 8 runs (11 to 13 atoms): 375 to 825 s each on 8 vCPUs (AMD EPYC).", "PBEsol relaxation of a bulk metal in our DFT code, 2 runs (1 atoms): 8 to 11 s each on 8 vCPUs (AMD EPYC).", "PBEsol relaxation of a clean slab in our DFT code (10 atoms): 21 s on 16 vCPUs (AMD EPYC).", "PBEsol relaxation of whole layers, with the search for lower states, in our DFT code, 4 runs (11 to 13 atoms): 308 to 430 s each on 8 vCPUs (AMD EPYC).", "PBEsol relaxation of whole layers from a shifted start, with no symmetry, in our DFT code, 4 runs (11 to 13 atoms): 82 to 214 s each on 8 vCPUs (AMD EPYC).", "rev-vdW-DF2 relaxation of a bulk metal in our DFT code, 2 runs (1 atoms): 11 to 12 s each on 8 vCPUs (AMD EPYC).", "rev-vdW-DF2 relaxation of a clean slab in our DFT code (10 atoms): 24 s on 16 vCPUs (AMD EPYC).", "rev-vdW-DF2 relaxation of whole layers, with the search for lower states, in our DFT code, 4 runs (11 to 13 atoms): 134 to 187 s each on 8 vCPUs (AMD EPYC).", "rev-vdW-DF2 relaxation of whole layers from a shifted start, with no symmetry, in our DFT code, 4 runs (11 to 13 atoms): 113 to 243 s each on 8 vCPUs (AMD EPYC).", "RPBE relaxation of a bulk metal in our DFT code, 2 runs (1 atoms): 7 to 10 s each on 8 vCPUs (AMD EPYC).", "RPBE relaxation of a clean slab in our DFT code (10 atoms): 34 s on 16 vCPUs (AMD EPYC).", "RPBE relaxation of whole layers, with the search for lower states, in our DFT code, 4 runs (11 to 13 atoms): 224 to 410 s each on 8 vCPUs (AMD EPYC).", "RPBE relaxation of whole layers from a shifted start, with no symmetry, in our DFT code, 4 runs (11 to 13 atoms): 161 to 325 s each on 8 vCPUs (AMD EPYC).", "r²SCAN+rVV10 single point of a clean slab, with the search for lower states, in our DFT code (10 atoms): 123 s on 16 vCPUs (AMD EPYC).", "r²SCAN+rVV10 states of a free atom in our DFT code (1 atoms): 31 s on 8 vCPUs (AMD EPYC).", "PBEsol single point of a clean slab, with the search for lower states, in our DFT code (10 atoms): 49 s on 16 vCPUs (AMD EPYC).", "PBEsol states of a free atom in our DFT code (1 atoms): 13 s on 8 vCPUs (AMD EPYC).", "rev-vdW-DF2 single point of a clean slab, with the search for lower states, in our DFT code (10 atoms): 58 s on 16 vCPUs (AMD EPYC).", "rev-vdW-DF2 states of a free atom in our DFT code (1 atoms): 30 s on 8 vCPUs (AMD EPYC).", "RPBE single point of a clean slab, with the search for lower states, in our DFT code (10 atoms): 94 s on 16 vCPUs (AMD EPYC).", "RPBE states of a free atom in our DFT code (1 atoms): 13 s on 8 vCPUs (AMD EPYC)."]}